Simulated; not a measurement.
{"material": "Pm-3m ZrIr₃(100) on I4₁/amd TiO₂(112)", "family": "metals on semiconductors and insulators", "design": {"substrate": "TiO2 I4_1/amd", "film": "ZrIr3", "fit": 1}, "method": "One abrupt interface between two stoichiometric slabs in vacuum, at 0 K, with the film strained to the substrate. Indices are on the axes of each space group's standard setting. Each crystal was relaxed beforehand in r²SCAN+rVV10 in VASP. The learned potential PET-MAD ranked its faces and endings, and with D3 chose the arrangement, and but for magnetic metals and some other magnets set the film's thinning and inner displacements and each slab's far face, which DFT holds as they are. r²SCAN+rVV10 in our DFT code (PAW, 480 eV, dipole correction) relaxed up to 6 Å on each side of the interface, and the same atoms of each slab alone, for up to three pairs of endings. The values are those of the pair with the highest work of separation less the cost of its two cuts, which is the potential's less what the bare slabs gain in DFT. Band edges are those of the unstrained bulk crystals in HSE06, plus any spin–orbit shift from r²SCAN in VASP, lined up by the atoms' potentials in each slab's middle, and followed to the interface along any field there.", "check_against_measurements": {"summary": "The barriers were compared with published measurements on 249 pairs, whatever face was measured and with a pair's two barriers related by its measured gap, and were 0.45 eV off for electrons and 0.53 for holes (root mean square), with the largest misses on wide gaps. Their differences between two substrates under one metal beat predicting none, though for electrons only narrowly without the gaps of over 5 eV, but those between two metals on one substrate didn't: they were 0.44 eV off against 0.38, though 70% of those measured at 0.2 eV or more had the right sign. The works were compared with those of 62 pairs, mostly from liquid drops on ceramics or glass and then raised by 28% (the median by which the solid metals' calculated surface energies exceed their liquids' measured surface tensions), and were 0.76 J/m² too high on average, most of all on nitrides, SiC and diamond, and their differences were worse than predicting none (1.04 against 0.54 J/m²). The dipole is unchecked. Where two metals' barriers were calculated to differ by 0.65 eV or more, the measured difference was typically a third of that, so a ranking of metals is the calculation's, and may not hold in real contacts. The 25 electron barriers that were calculated at 0.6 eV or less, with 1.5 eV or more for holes, were 0.5 eV too low on average. About a fifth of the library was added after this comparison: most of its magnets, ordered alloys and semimetals, every crystal of over 24 atoms, and those with Pr, Nd or a noble gas. Eleven electron barriers with those metals, seven of them Cr's, were then 0.77 eV off, or 0.43 without Cr on BN, which was 2.2 eV too low. Three more were stopped unfinished.", "properties": {"electron barrier": {"bar": "missed, with an error in a change of substrate of 0.63 eV, against a bar of 0.40 and 1.31 for predicting no change", "least_change_taken_as_resolved": "0.65 eV"}, "hole barrier": {"bar": "missed, with an error in a change of substrate of 0.80 eV, against a bar of 0.40 and 1.71 for predicting no change", "least_change_taken_as_resolved": "0.8 eV"}}, "failed": {"a barrier's change between two metals on one substrate": "an error of 0.44 eV, against a bar of 0.40 and 0.38 for predicting no change", "work of separation": "an error in a change of 1.04 J/m², against a bar of 0.45 and 0.54 for predicting no change"}}, "known_limit": "Against measurements of liquid metals on crystals with a gap, this method's works of separation did worse than predicting no change. They are those of ideal, clean faces, and can be many times the measured ones, above all on diamond, SiC and nitrides. Our DFT code often warns that a k-mesh, which is shifted off Γ, lacks the crystal's symmetry. For 107 bulk crystals with that warning, the HSE06 gaps were within 0.1 eV of VASP's. Its effect on the slabs is untested.", "warnings": ["Nothing tests how far the two crystals would react in time, or whether this interface could be grown. Other faces, endings or oxygen contents can give very different values."], "substrate": {"formula": "TiO2", "space_group": "I4_1/amd", "lattice_lengths_A": [3.785, 3.785, 9.516], "face": "(112)", "cells_in_the_ending": 1, "outer_planes_before_relaxing": "O₂, Ti₂ at 1.0 Å, O₂ at 1.9 Å, O₂ at 2.3 Å", "on_the_relaxed_bare_face": "each element's outermost atom lies at a depth of 0.0 Å for O and 1.0 Å for Ti", "hse06_gap_eV": 3.59, "r2scan_rvv10_gap_without_spin_orbit_coupling_eV": 2.48, "spin_orbit_coupling_included": false, "bare_ionisation_energy_eV": 8.77, "bare_electron_affinity_eV": 5.17}, "film": {"formula": "ZrIr3", "space_group": "Pm-3m", "lattice_lengths_A": [3.943, 3.943, 3.943], "face": "(100)", "cells_in_the_ending": 1, "outer_planes_before_relaxing": "ZrIr, Ir₂ at 2.0 Å", "on_the_relaxed_bare_face": "each element's outermost atom lies at a depth of 0.0 Å for Zr and 0.1 Å for Ir", "note": "The lattice lengths are the unstrained crystal's, and the bare levels the strained film's.", "bare_work_function_eV": 4.81}, "fit": "2 cells of ZrIr₃(100) on 1 of TiO₂(112), with [01-1] along [1-10], in 29.2 Å² and 72 atoms; the film is strained by −2.1% and −4.0% in the plane and +2.6% along its normal", "values": {"electron_barrier_eV": 0.62, "hole_barrier_eV": 2.97, "work_of_separation_J_per_m2": 2.16, "shortest_distance_across_A": 1.98, "interface_dipole_eV": -0.99}, "standard_errors": {}, "definitions": {"electron_barrier_eV": "The substrate's conduction edge less the Fermi level.", "hole_barrier_eV": "The Fermi level less the substrate's valence edge.", "work_of_separation_J_per_m2": "The energy to part the interface into two relaxed slabs, with the film still strained.", "shortest_distance_across_A": "The shortest distance between an atom of the substrate and one of the film.", "interface_dipole_eV": "How far joining raises the film's levels against the substrate's, from where a common vacuum level puts them."}, "search": ["the learned potential PET-MAD, with D3's dispersion, relaxed 32 placings of 2 pairs of endings, and has a work of separation of 2.24 J/m² for this one", "TiO₂ ends, before relaxing and in one cell of its face, in O₂, Ti₂ at 1.0 Å, O₂ at 1.9 Å, O₂ at 2.3 Å", "ZrIr₃ ends, before relaxing and in one cell of its face, in ZrIr, Ir₂ at 2.0 Å"], "other_endings": ["in the same DFT with ZrIr₃ ending in Ir₂, ZrIr at 2.0 Å, which ranks 0.65 J/m² behind: electron barrier 0.36 eV, hole barrier 3.23 eV, dipole −0.40 eV and work of separation 1.51 J/m², with a bare work function of 5.14 eV for ZrIr₃ and Ir–O nearest across (its joined cell's furthest atom, of O, moved 0.64 Å; less sure, for charge in r²SCAN's own bands)"], "bonding": "shortest distance across 1.98 Å (Zr–O, the film's atom first); contacts within 1.17 times their covalent radii and 0.7 Å of both atoms' shortest: Zr–O 6.8 per nm² at 1.98 Å, Ir–Ti 6.8 per nm² at 3.03 Å", "structure": {"cell_A": [[5.353, 0.0, 0.0], [0.0, 5.459, 0.0], [0.0, 0.0, 43.2]], "symbols": "O O Ti Ti O O O O Ti Ti O O O O Ti Ti O O O O Ti Ti O O O O Ti Ti O O O O Ti Ti O O O O Ti Ti O O O O Ti Ti O O Ir Ir Zr Ir Ir Ir Zr Ir Ir Ir Zr Ir Ir Ir Zr Ir Ir Ir Zr Ir Ir Ir Zr Ir", "substrate_atoms": 48, "positions_from_the_learned_potential_A": [[4.09, 4.95, 6.65], [5.28, 2.22, 6.64], [4.23, 1.0, 7.63], [5.14, 3.73, 7.63], [0.07, 0.15, 8.62], [3.95, 2.88, 8.63], [1.33, 3.52, 8.89], [2.68, 0.79, 8.89], [1.42, 5.18, 9.91], [2.59, 2.45, 9.91], [2.69, 4.19, 10.88], [1.33, 1.46, 10.88], [3.99, 2.12, 11.26], [0.02, 4.85, 11.26], [4.01, 3.83, 12.22], [5.35, 1.1, 12.22], [5.35, 2.83, 13.2], [4.01, 0.1, 13.2], [1.34, 0.79, 13.58], [2.68, 3.52, 13.58], [1.34, 2.52, 14.56], [2.68, 5.25, 14.56], [2.68, 1.52, 15.53], [1.34, 4.25, 15.53], [4.01, 4.94, 15.92], [5.35, 2.21, 15.92], [4.01, 1.21, 16.89], [5.35, 3.94, 16.89], [5.35, 0.21, 17.86], [4.01, 2.94, 17.86], [1.34, 3.62, 18.25], [2.68, 0.9, 18.25], [1.34, 5.35, 19.22], [2.68, 2.62, 19.22], [2.7, 4.35, 20.18], [1.31, 1.62, 20.18], [4.0, 2.28, 20.6], [0.02, 5.01, 20.6], [4.03, 4.03, 21.55], [5.34, 1.3, 21.55], [5.24, 2.97, 22.6], [4.12, 0.24, 22.6], [1.38, 1.11, 22.85], [2.63, 3.84, 22.85], [1.37, 2.84, 23.83], [2.64, 0.11, 23.84], [3.03, 1.91, 24.42], [0.98, 4.63, 24.42], [4.69, 0.8, 36.56], [2.01, 0.8, 36.55], [3.35, 2.17, 34.59], [3.35, 4.9, 34.63], [4.69, 0.8, 32.6], [2.01, 0.8, 32.6], [3.35, 2.17, 30.58], [3.35, 4.9, 30.57], [4.68, 0.8, 28.57], [2.01, 0.8, 28.57], [3.37, 2.15, 26.37], [3.34, 4.91, 26.65], [2.01, 3.53, 36.56], [4.69, 3.53, 36.55], [0.67, 4.9, 34.59], [0.67, 2.17, 34.63], [2.01, 3.53, 32.6], [4.69, 3.53, 32.6], [0.67, 4.9, 30.59], [0.67, 2.17, 30.57], [2.02, 3.54, 28.56], [4.69, 3.53, 28.57], [0.65, 4.89, 26.38], [0.68, 2.18, 26.65]], "relaxed_positions_A": [[4.09, 4.95, 6.65], [5.28, 2.22, 6.64], [4.23, 1.0, 7.63], [5.14, 3.73, 7.63], [0.07, 0.15, 8.62], [3.95, 2.88, 8.63], [1.33, 3.52, 8.89], [2.68, 0.79, 8.89], [1.42, 5.18, 9.91], [2.59, 2.45, 9.91], [2.69, 4.19, 10.88], [1.33, 1.46, 10.88], [3.99, 2.12, 11.26], [0.02, 4.85, 11.26], [4.01, 3.83, 12.22], [5.35, 1.1, 12.22], [5.35, 2.83, 13.2], [4.01, 0.1, 13.2], [1.34, 0.79, 13.58], [2.68, 3.52, 13.58], [1.34, 2.52, 14.56], [2.68, 5.25, 14.56], [2.68, 1.52, 15.53], [1.34, 4.25, 15.53], [4.01, 4.94, 15.92], [5.35, 2.21, 15.92], [4.01, 1.21, 16.89], [5.35, 3.94, 16.89], [5.35, 0.21, 17.86], [4.01, 2.94, 17.86], [1.34, 3.62, 18.25], [2.68, 0.9, 18.25], [1.34, 5.35, 19.22], [2.68, 2.62, 19.22], [2.7, 4.36, 20.18], [1.32, 1.63, 20.18], [4.0, 2.3, 20.59], [0.02, 5.03, 20.59], [4.03, 4.05, 21.55], [5.34, 1.32, 21.55], [5.27, 3.0, 22.58], [4.1, 0.27, 22.58], [1.37, 1.11, 22.86], [2.65, 3.84, 22.86], [1.38, 2.83, 23.83], [2.63, 0.1, 23.83], [3.04, 1.91, 24.41], [0.97, 4.64, 24.41], [4.69, 0.8, 36.66], [2.01, 0.8, 36.66], [3.35, 2.17, 34.7], [3.35, 4.9, 34.73], [4.69, 0.8, 32.7], [2.01, 0.8, 32.7], [3.35, 2.17, 30.65], [3.35, 4.9, 30.68], [4.68, 0.8, 28.62], [2.01, 0.81, 28.63], [3.42, 2.15, 26.34], [3.3, 4.91, 26.72], [2.01, 3.53, 36.66], [4.69, 3.53, 36.66], [0.67, 4.9, 34.7], [0.67, 2.17, 34.73], [2.01, 3.53, 32.7], [4.69, 3.53, 32.7], [0.67, 4.9, 30.65], [0.67, 2.17, 30.68], [2.01, 3.54, 28.63], [4.69, 3.53, 28.62], [0.6, 4.88, 26.34], [0.72, 2.18, 26.72]], "largest_force_eV_per_A": 0.038}, "run_times": ["structure search with the learned potential PET-MAD and D3 (72 atoms): 183 s on 16 vCPUs (AMD EPYC).", "r²SCAN+rVV10 potentials and edges of a bulk crystal in our DFT code (6 atoms): 7 s on 16 vCPUs (Intel Xeon).", "HSE06 band edges of a bulk crystal in our DFT code (6 atoms): 8 s on 16 vCPUs (AMD EPYC).", "r²SCAN+rVV10 relaxation of a slab in our DFT code, 5 runs (24 to 72 atoms): 27 to 238 s each on 16 vCPUs (AMD EPYC, Intel Xeon).", "r²SCAN+rVV10 single point of a slab in our DFT code, 5 runs (24 to 72 atoms): 15 to 125 s each on 16 vCPUs (AMD EPYC, Intel Xeon)."]}